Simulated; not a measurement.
{"formula": "Y4Al", "space_group": "I4/m", "property": "plasma frequency and Fermi velocity", "method": {"name": "r²SCAN", "program": "The DFT code and BoltzTraP2 26.3.1", "known_error": "In our tests on 28 metals, its plasma frequencies missed the measured ones by 13% in the median and were mostly too high, most of all in the magnets Fe and FeSn, at 1.7 and 2.6 times the measured."}, "notes": ["BoltzTraP2 interpolated the bands from 713 irreducible k-points. The sums over the Fermi surface are at 300 K, without spin–orbit coupling. The plasma frequency is Drude's, unscreened. All electrons are taken to have one mean free path λ, which isn't calculated. Correlations that make electrons heavier are left out.", "These are the figures of the magnetic order that is given, and can change much with that order.", "The remaining notes are on the crystal's structure and ground state.", "r²SCAN can give a metal moments that are too large, or that the real one lacks, and can choose the wrong order."], "caution": "The crystal's structure or ground state is in some doubt; see the notes after the results.", "values": {"plasma_frequency_eV": 1.96, "rms_fermi_velocity_1e5_m_per_s": 2.39, "resistivity_times_mean_free_path_1e-16_ohm_m2": 32.8, "lowest_plasma_frequency_eV": 1.64, "highest_plasma_frequency_eV": 2.48, "resistivity_times_mean_free_path_along_best_axis_1e-16_ohm_m2": 21.0, "resistivity_times_mean_free_path_along_worst_axis_1e-16_ohm_m2": 45.4}, "structure": {"cell": {"a": 9.018, "c": 3.68}, "sites": [["Y", "8h", 0.233, 0.4183, 0], ["Al", "2a", 0, 0, 0]], "relaxed_in": "r²SCAN", "starting_structure": "a guess, made by putting other elements into a known structure and scaling its cell"}, "ground_state": {"method": "r²SCAN", "program": "dft", "energy_above_hull_meV_per_atom": 36, "magnetic_order": "antiferromagnetic"}, "notes_on_the_results": {"notes": ["The plasma frequency is 1.64 eV in the ab plane and 2.48 along c, with a root mean square of 1.96. On their own k-mesh, these sums have 0.77 states per eV and atom at the Fermi level.", "The resistivity times λ is 45.4 × 10⁻¹⁶ Ω m² in the ab plane and 21.0 along c, with a harmonic mean of 32.8.", "The remaining notes are on the crystal's structure and ground state.", "The crystal's relaxation moved far from the starting structure."]}, "run_times": {"this_property": ["r²SCAN single point with band energies, 7 runs (10 atoms, 324 k-points, spin-polarised): from 16 s (bands at 108 k-points) to 55 s (bands at 713 k-points) on 16 vCPUs, summing to 3.6 min.", "BoltzTraP2, band interpolation and Boltzmann transport, 4 runs (10 atoms): from 4 s (14 bands, 44 irreducible k-points) to 8 s (16 bands, 713 irreducible k-points) on 4 vCPUs (AMD EPYC), summing to 21 s.", "Together these used 60 vCPU-minutes."]}}